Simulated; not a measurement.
{"formula": "Ra2CaOsO6", "space_group": "Fm-3m", "property": "Bader charges", "method": {"name": "r²SCAN, with Bader's analysis of the density", "program": "our DFT code", "known_error": "In our tests on over 100 crystals, our DFT code's and VASP's mean charges of an element differed by 0.01 e in the median, and by about 0.3 e at most, in perchlorates, where our DFT code's match a calculation with all the electrons."}, "notes": ["A Bader charge is not an oxidation state: in a salt it's usually smaller, and in an alloy it also counts how the atoms share the space.", "Our own script averages the atoms' charges, and gives any maximum of the density on a bond between two like atoms of a non-metal or metalloid to those atoms.", "Electrons between the atoms, as in an electride, count as an atom's unless the density has a maximum there.", "The values leave out spin–orbit coupling.", "The remaining notes are on the crystal's structure and ground state.", "Nearly all the compounds of Ra from which the hull is built are copies of like elements' compounds, so a missing competing phase is likelier than usual.", "Without a U, r²SCAN can turn an insulating oxide or halide with moments into a metal.", "The magnetic orders were compared without spin–orbit coupling, which is strong on Os, and can change which is lowest.", "r²SCAN can give a metal moments that are too large, or that the real one lacks, and can choose the wrong order."], "caution": "The crystal's structure or ground state is in some doubt; see the notes after the results.", "structure": {"cell": {"a": 8.461}, "sites": [["Ra", "8c", 0.25, 0.25, 0.25], ["Ca", "4a", 0, 0, 0], ["Os", "4b", 0.5, 0.5, 0.5], ["O", "24e", 0.2721, 0, 0]], "relaxed_in": "r²SCAN", "starting_structure": "a guess, made by putting other elements into another crystal's structure, with its cell estimated from like compounds, by learned potentials and a fit to DFT's volumes"}, "values": {"mean_charges_e": {"Ra": 1.63, "Ca": 1.57, "Os": 2.53, "O": -1.23}, "mean_basin_volumes_Å3": {"Ra": 25.4, "Ca": 11.0, "Os": 9.8, "O": 13.3}}, "ground_state": {"method": "r²SCAN", "program": "our DFT code", "energy_above_hull_meV_per_atom": 0, "magnetic_order": "antiferromagnetic"}, "notes_on_the_results": {"notes": ["The remaining notes are on the crystal's structure and ground state.", "The Os ions lie on a symmetry axis and, by a rough count from the net moment, may have their d level partly filled. Uniform strains that split it led to no clearly lower state, but no run started from a Jahn–Teller distortion that alternates from ion to ion. So r²SCAN could have missed a gap that needs such a distortion, or an order of the orbitals or charges.", "In its magnetic order, a distortion shifts atoms by up to 0.01 Å, which is averaged out in the structure that is given.", "Spin–orbit coupling takes the ground state's density of states at the Fermi level from 0.53 to 0.41 per eV per atom."]}, "run_times": {"this_property": ["Our DFT code, r²SCAN single point with Bader charges (20 atoms, 432 k-points, spin-polarised): 28 s on 16 vCPUs (Intel Xeon)."]}}